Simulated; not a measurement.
{"subject": "Diffusion of N along the coincidence interface of Ir(111) with N-terminated WC-type TaN(0001)", "series": ["Solutes and the host's own atoms diffusing along the coincidence interface of Ir(111) with N-terminated WC-type TaN(0001), in which the moving element changes", "Diffusion of N along interfaces of Ir (fcc), in which the liner or cap changes"], "method": "Plane-wave PAW r²SCAN, at a cutoff of 570 eV, with no spin–orbit coupling, zero-point energy, tunnelling or entropy. The periodic cell has 184 sites and one defect, 10.9 Å from its images. Its size is fixed, as are the atoms at its second interface, 12.8 Å away through the Ir and 10.0 Å on the other side. The perfect crystal's cell has 108 sites, and meshes that are about as dense. A learned potential proposed the defect's forms and the hops between them, some of several atoms at once, from 4.5 Å into the Ir, where heights are negative, to 1.0 Å beyond the interface. The guest wasn't tried on the sites of the TaN or inside that, where it may lie lower. An optimiser of ours then relaxed on r²SCAN's forces the forms that might be lowest, and the forms and saddles of the lowest routes, aiming at 0.03 eV/Å, on 4 k-points and with a Gaussian smearing of 0.25 eV. Those runs had no spin. Hops in which atoms pass from site to site in a ring round the cell were left out. Each relaxed hop was traced from end to end, in steps that move no atom by more than about 1 Å, so a short one may have no points but its ends and its top. No frequencies were calculated. Each energy is a single point on 25 k-points, with a search for lower electronic states, extrapolated from a smearing of 0.15 eV. There the program solves a few k-points and interpolates to the rest, and the search's trials take a coarser mesh. The other methods are such single points on r²SCAN's deciding structures, on 25 k-points, scaled to their own volume of Ir: PBEsol (480 eV, lengths × 0.9959) and RPBE (480 eV, lengths × 1.011). Lengths, charges and moments are r²SCAN's. A route is a chain of hops that carries N on without end, at least partly along the named direction, and its migration barrier is its highest point over that defect's lowest form. Each activation energy counts from the lowest state in its own cell, so where the interface binds the mover it can have a higher one than the crystal and still carry more. An activation energy adds the cost of forming that defect from the lowest state of N in the same cell, with the host's atoms taken from or given to the perfect crystal. N was made to travel only as an interstitial.", "known_errors": "In random cases without a gap, a second search, twice as hard and on another potential, changed the easiest direction's value by 0.03 eV on average (2% of the mean value), and by over 0.1 eV in 4 of 32, and the other direction's by 0.02 eV on average (1% of the mean value), and by over 0.1 eV in 3 of 32. In tests, mostly of metals' grain boundaries, a new search in a cell of about twice the area changed the easiest direction's value by 0.15 eV on average (8% of the mean value), and by over 0.1 eV in 7 of 12, and the other direction's by 0.13 eV on average (6% of the mean value), and by over 0.1 eV in 3 of 11. One ordered boundary or interface at 0 K isn't a real one, which is more disordered and has many routes.", "lab_check": "This sort missed its lab check, of activation energies along wires' interfaces. Differences between liners or caps were off by 0.39 eV, or 128% of their measured size. Real liners and caps are often amorphous, and ours are crystals.", "clean_interface": {"method": "r²SCAN", "surface_cells_of_wire_and_partner": [16, 13], "angle_between_their_shortest_lattice_vectors_deg": 13.9, "wire_strain_percent": 0, "partner_principal_strains_percent": [2.7, 2.7], "wire_thickness_A": 12.8, "partner_thickness_A": 10.0, "wire_atoms_in_a_full_layer": 16, "wire_atoms_added_at_the_interface": -3, "wires_outer_layers": [{"atoms": 13, "spacing_from_the_partners_first_layer_A": 1.84}], "pairs_across_the_interface": {"Ir-N": {"shortest_A": 1.97, "within_2.54_A": {"pairs_per_nm2": 12.7, "mean_A": 1.99}}, "Ir-Ta": {"shortest_A": 3.02, "within_3.73_A": {"pairs_per_nm2": 28.3, "mean_A": 3.42}}}, "work_of_separation_J_m2": 2.95, "parted_face": "The faces keep the interface's own arrangement or number of atoms, so they aren't both perfect.", "work_of_adhesion_against_a_perfect_face_J_m2": 2.29, "work_of_parting_one_layer_within_the_wire_J_m2": 4.73, "found_by": "learned potentials' searches over translations and the number of the wire's atoms, with the lowest forms relaxed in r²SCAN. The orientation and termination were chosen, and the interface was kept sharp."}, "doubts": ["Some of these results are doubtful; see the notes after them."], "in_the_perfect_crystal": [{"defect": "N on a site", "searched": {"PET-MAD": {"starts": 5, "forms": 1}, "r²SCAN": {"forms": 1}}, "forms": [{"form": "A", "N": {"neighbours_A": {"Ir": [1.96, 1.96, 1.96]}, "next_atom_beyond_those_A": 2.94, "Voronoi_volume_A3": 13.2, "from_the_nearest_Ir_site_A": 1.08, "Bader_charge_e": -0.76}, "over_the_lowest_form_eV": {"r²SCAN": 0.0}}], "lowest_form_over_the_lowest_state_of_N_here_eV": {"r²SCAN": 0.93, "PBEsol": 0.96, "RPBE": 0.81}}, {"defect": "N as an interstitial", "searched": {"PET-MAD": {"starts": 23, "forms": 2, "paths": 8}, "r²SCAN": {"forms": 2, "paths": 1}}, "forms": [{"form": "A", "N": {"neighbours_A": {"Ir": [1.9, 1.9, 1.9, 1.9]}, "next_atom_beyond_those_A": 3.2, "Voronoi_volume_A3": 10.3, "Bader_charge_e": -0.93}, "over_the_lowest_form_eV": {"r²SCAN": 0.0}}, {"form": "B", "N": {"neighbours_A": {"Ir": [2.04, 2.04, 2.04, 2.04, 2.04, 2.04]}, "next_atom_beyond_those_A": 3.37, "Voronoi_volume_A3": 8.5, "Bader_charge_e": -1.0}, "over_the_lowest_form_eV": {"r²SCAN": 1.35}}], "lowest_form_over_the_lowest_state_of_N_here_eV": {"r²SCAN": 0.0, "PBEsol": 0.0, "RPBE": 0.0}, "main_hops": [{"hop": 1, "between_forms": ["A", "B"], "atoms_that_move_A": [["N", 1.67]], "N_at_the_top": {"neighbours_A": {"Ir": [1.84, 1.84, 1.89]}, "next_atom_beyond_those_A": 2.37, "Voronoi_volume_A3": 9.4, "Bader_charge_e": -0.89}, "top_over_its_two_ends_eV": {"r²SCAN": [2.26, 0.91]}, "top_over_the_lowest_form_eV": {"r²SCAN": 2.26}}], "lowest_route_in_any_direction": {"hops_in_a_repeat": 2, "repeat_A": 2.72, "highest_hop": 1, "migration_barrier_eV": {"r²SCAN": 2.26, "PBEsol": 2.1, "RPBE": 2.01}}}], "at_the_interface": [{"defect": "N on a site", "searched": {"PET-MAD": {"starts": 45, "forms": 29}, "r²SCAN": {"forms": 2}}, "forms": [{"form": "A", "N": {"height_A": -1.88, "neighbours_A": {"Ir": [1.94, 1.99, 2.03, 2.04]}, "next_atom_beyond_those_A": 3.19, "Voronoi_volume_A3": 14.6, "from_the_nearest_Ir_site_A": 1.59, "Bader_charge_e": -0.84}, "over_the_lowest_form_eV": {"r²SCAN": 0.0}}], "lowest_form_over_the_lowest_state_of_N_here_eV": {"r²SCAN": 0.48, "PBEsol": 0.54, "RPBE": 0.15}}, {"defect": "N as an interstitial", "searched": {"PET-MAD": {"starts": 224, "forms": 171, "paths": 656}, "r²SCAN": {"forms": 20, "paths": 9, "further_tops_looked_at": 26}}, "forms": [{"form": "A", "N": {"height_A": -1.3, "neighbours_A": {"Ir": [1.89, 1.9, 1.95]}, "next_atom_beyond_those_A": 2.54, "Voronoi_volume_A3": 13.6, "Bader_charge_e": -0.76}, "atoms_between_sites": ["Ir", "Ir", "N"], "host_atoms_well_off_their_sites": 2, "over_the_lowest_form_eV": {"r²SCAN": 0.0}}, {"form": "B", "N": {"height_A": -1.33, "neighbours_A": {"Ir": [1.88, 1.88, 1.9]}, "next_atom_beyond_those_A": 2.51, "Voronoi_volume_A3": 13.4, "Bader_charge_e": -0.78}, "over_the_lowest_form_eV": {"r²SCAN": 0.0}}, {"form": "C", "N": {"height_A": -1.28, "neighbours_A": {"Ir": [1.93, 1.93, 1.96, 1.97]}, "next_atom_beyond_those_A": 2.59, "Voronoi_volume_A3": 10.1, "Bader_charge_e": -0.88}, "over_the_lowest_form_eV": {"r²SCAN": 0.07}}, {"form": "D", "N": {"height_A": -1.26, "neighbours_A": {"Ir": [1.95, 1.97, 2.04, 2.05]}, "next_atom_beyond_those_A": 2.59, "Voronoi_volume_A3": 11.7, "Bader_charge_e": -0.83}, "over_the_lowest_form_eV": {"r²SCAN": 0.23}}, {"form": "E", "N": {"height_A": -1.27, "neighbours_A": {"Ir": [1.95, 1.97, 2.01, 2.19]}, "next_atom_beyond_those_A": 2.69, "Voronoi_volume_A3": 11.9, "Bader_charge_e": -0.82}, "over_the_lowest_form_eV": {"r²SCAN": 0.37}}, {"form": "F", "N": {"height_A": -1.26, "neighbours_A": {"Ir": [1.91, 1.97, 2.05, 2.19]}, "next_atom_beyond_those_A": 2.73, "Voronoi_volume_A3": 12.0, "Bader_charge_e": -0.82}, "over_the_lowest_form_eV": {"r²SCAN": 0.38}}, {"form": "G", "N": {"height_A": -1.75, "neighbours_A": {"Ir": [1.89, 1.95, 1.97, 2.01]}, "next_atom_beyond_those_A": 2.47, "Voronoi_volume_A3": 11.2, "Bader_charge_e": -0.91}, "over_the_lowest_form_eV": {"r²SCAN": 0.92}}, {"form": "H", "N": {"height_A": -1.89, "neighbours_A": {"Ir": [1.97, 1.99, 1.99, 1.99, 2.19]}, "next_atom_beyond_those_A": 3.05, "Voronoi_volume_A3": 11.3, "Bader_charge_e": -0.93}, "over_the_lowest_form_eV": {"r²SCAN": 0.94}}], "lowest_form_over_the_lowest_state_of_N_here_eV": {"r²SCAN": 0.0, "PBEsol": 0.0, "RPBE": 0.0}, "main_hops": [{"hop": 1, "between_forms": ["F", "B"], "atoms_that_move_A": [["N", 2.36]], "N_at_the_top": {"height_A": -1.47, "neighbours_A": {"Ir": [1.92, 1.95]}, "next_atom_beyond_those_A": 2.4, "Voronoi_volume_A3": 13.1, "Bader_charge_e": -0.74}, "top_over_its_two_ends_eV": {"r²SCAN": [0.63, 1.01]}, "top_over_the_lowest_form_eV": {"r²SCAN": 1.01}}, {"hop": 2, "between_forms": ["G", "F"], "atoms_that_move_A": [["N", 0.99]], "N_at_the_top": {"height_A": -1.54, "neighbours_A": {"Ir": [1.87, 1.94, 1.94]}, "next_atom_beyond_those_A": 2.32, "Voronoi_volume_A3": 11.7, "Bader_charge_e": -0.86}, "top_over_its_two_ends_eV": {"r²SCAN": [0.14, 0.68]}, "top_over_the_lowest_form_eV": {"r²SCAN": 1.06}}, {"hop": 3, "between_forms": ["E", "H"], "atoms_that_move_A": [["N", 2.12]], "N_at_the_top": {"height_A": -1.54, "neighbours_A": {"Ir": [1.85, 1.91, 1.93]}, "next_atom_beyond_those_A": 2.36, "Voronoi_volume_A3": 12.7, "Bader_charge_e": -0.86}, "top_over_its_two_ends_eV": {"r²SCAN": [0.74, 0.17]}, "top_over_the_lowest_form_eV": {"r²SCAN": 1.11}}, {"hop": 4, "between_forms": ["D", "G"], "atoms_that_move_A": [["N", 1.97]], "N_at_the_top": {"height_A": -1.56, "neighbours_A": {"Ir": [1.84, 1.89, 1.92]}, "next_atom_beyond_those_A": 2.37, "Voronoi_volume_A3": 12.6, "Bader_charge_e": -0.85}, "top_over_its_two_ends_eV": {"r²SCAN": [0.96, 0.27]}, "top_over_the_lowest_form_eV": {"r²SCAN": 1.18}}], "lowest_route_along_[-101]": {"hops_in_a_repeat": 9, "repeat_A": {"[-101]": 5.44, "[1-21]": 9.42}, "highest_hop": 4, "migration_barrier_eV": {"r²SCAN": 1.18, "PBEsol": 1.19, "RPBE": 1.02}}, "lowest_route_along_[1-21]": {"hops_in_a_repeat": 9, "repeat_A": {"[-101]": 5.44, "[1-21]": 9.42}, "highest_hop": 4, "migration_barrier_eV": {"r²SCAN": 1.18, "PBEsol": 1.19, "RPBE": 1.02}}}], "result": {"in the perfect crystal": {"carried_in_r²SCAN_by": "N as an interstitial", "activation_energy_eV": {"r²SCAN": 2.26, "PBEsol": 2.1, "RPBE": 2.01}}, "along [-101]": {"carried_in_r²SCAN_by": "N as an interstitial", "activation_energy_eV": {"r²SCAN": 1.18, "PBEsol": 1.19, "RPBE": 1.02}}, "along [1-21]": {"carried_in_r²SCAN_by": "N as an interstitial", "activation_energy_eV": {"r²SCAN": 1.18, "PBEsol": 1.19, "RPBE": 1.02}}, "segregation_energy_eV_negative_if_bound": {"r²SCAN": -1.52, "PBEsol": -1.67, "RPBE": -1.5}, "easiest_top_over_the_lowest_state_in_the_perfect_crystal_eV": {"r²SCAN": -0.34, "PBEsol": -0.48, "RPBE": -0.48}, "easiest_direction_less_the_perfect_crystal_eV": {"r²SCAN": -1.08, "PBEsol": -0.92, "RPBE": -0.99}, "agreement": "The methods agree on the sign. In r²SCAN, PBEsol and RPBE the activation energy is lower along the interface. They span 0.16 eV, or 15% of the largest.", "with_the_segregation_energy_counted": {"about": "That difference plus the segregation energy is the change in the activation energy of the flux of N, while it's dilute and in equilibrium with the perfect crystal. A strongly bound one soon fills its sites, and then gains less.", "easiest_direction_less_the_perfect_crystal_eV": {"r²SCAN": -2.6, "PBEsol": -2.58, "RPBE": -2.48}, "agreement": "The methods agree on the sign. In r²SCAN, PBEsol and RPBE that flux has a lower activation energy along the interface. They span 0.12 eV, or 5% of the largest."}, "log10_rates": {"about": "The common logarithm of (kT/h) exp(−E/kT), per second, with that activation energy as E. The prefactor is assumed, and entropies and correlation are left out, so it may be off by a few powers of ten.", "at_100_C": {"easiest direction": {"r²SCAN": -3.0, "PBEsol": -3.2, "RPBE": -0.9, "spread": 2.3}, "perfect crystal": {"r²SCAN": -17.6, "PBEsol": -15.5, "RPBE": -14.3, "spread": 3.3}}, "at_400_C": {"easiest direction": {"r²SCAN": 4.3, "PBEsol": 4.2, "RPBE": 5.5, "spread": 1.3}, "perfect crystal": {"r²SCAN": -3.8, "PBEsol": -2.6, "RPBE": -1.9, "spread": 1.9}}}}, "structures": {"of": "N as an interstitial, at the interface, relaxed in r²SCAN", "cell_A": [[10.8748, 0.0, 0.0], [-5.4374, 9.4178, 0.0], [-0.4424, 0.3898, 22.8331]], "interface_at_z_A": 11.42, "symbols": "Ir Ir Ir Ir Ir Ir Ir Ir Ir Ir Ir Ir Ir Ir Ir Ir Ta Ta Ta Ta Ta Ta Ta Ta Ta Ta Ta Ta Ta N N N N N N N N N N N N N Ir Ir Ir Ir Ir Ir Ir Ir Ir Ir Ir Ir Ir Ir Ir Ir Ir Ir Ir Ir Ir Ir Ir Ir Ir Ir Ir Ir Ir Ir Ir Ir Ir Ir Ir Ir Ir Ir Ir Ir Ir Ir Ir Ir Ir Ir Ir Ir Ir Ir Ir Ir Ir Ir Ir Ir Ir Ir Ir Ir Ir Ir Ir Ir Ir Ir Ir Ir Ir Ir Ir Ir Ir Ir Ir Ir Ir N N N N N N N N N N N N N Ta Ta Ta Ta Ta Ta Ta Ta Ta Ta Ta Ta Ta N N N N N N N N N N N N N Ta Ta Ta Ta Ta Ta Ta Ta Ta Ta Ta Ta Ta N N N N N N N N N N N N N N", "lowest_form_A": [[-0.43, 0.52, 22.31], [-1.57, 2.99, 22.34], [-3.02, 5.28, 22.33], [-4.5, 7.58, 22.34], [2.23, 0.54, 22.32], [1.05, 2.86, 22.46], [-0.28, 5.34, 22.25], [-1.76, 7.7, 22.26], [5.24, 0.46, 22.2], [3.84, 2.7, 22.31], [2.41, 5.04, 22.28], [1.03, 7.58, 22.39], [7.89, 0.48, 22.34], [6.6, 2.84, 22.31], [5.12, 5.13, 22.32], [3.67, 7.46, 22.26], [4.24, 8.22, 19.28], [6.31, 6.03, 19.2], [-3.7, 8.93, 19.24], [8.37, 3.82, 19.23], [-1.63, 6.71, 19.24], [-0.82, 9.67, 19.27], [-0.36, 1.66, 19.29], [0.43, 4.55, 19.25], [1.27, 7.48, 19.29], [7.55, 0.94, 19.28], [2.52, 2.43, 19.24], [3.36, 5.34, 19.24], [5.44, 3.14, 19.21], [6.0, 7.68, 20.37], [-2.93, 5.48, 20.34], [-2.02, 8.35, 20.38], [-0.93, 3.29, 20.42], [-0.01, 6.17, 20.42], [0.79, 9.21, 20.48], [1.41, 1.15, 20.45], [2.12, 4.19, 20.41], [3.01, 7.04, 20.4], [9.27, 0.47, 20.51], [4.17, 2.06, 20.4], [5.05, 4.89, 20.34], [7.04, 2.67, 20.37], [-3.99, 8.75, 1.69], [0.14, 1.72, 1.72], [-1.21, 4.11, 1.67], [-2.6, 6.43, 1.66], [-1.23, 8.77, 1.64], [2.88, 1.67, 1.7], [1.5, 4.07, 1.69], [0.12, 6.43, 1.68], [1.52, 8.76, 1.67], [5.62, 1.67, 1.65], [4.23, 4.01, 1.66], [2.85, 6.37, 1.66], [4.21, 8.74, 1.68], [8.33, 1.72, 1.67], [6.95, 4.05, 1.65], [5.55, 6.38, 1.66], [-2.57, 7.99, 3.89], [1.5, 0.93, 3.9], [0.15, 3.3, 3.89], [-1.21, 5.66, 3.87], [0.16, 8.0, 3.9], [4.24, 0.91, 3.87], [2.87, 3.26, 3.87], [1.51, 5.63, 3.92], [2.88, 7.99, 3.88], [6.96, 0.92, 3.88], [5.59, 3.26, 3.86], [4.22, 5.62, 3.87], [5.58, 7.97, 3.9], [9.67, 0.94, 3.88], [8.31, 3.29, 3.87], [6.94, 5.63, 3.88], [-1.2, 7.22, 6.11], [2.89, 0.15, 6.1], [1.51, 2.5, 6.12], [0.15, 4.87, 6.11], [1.53, 7.21, 6.11], [5.61, 0.15, 6.1], [4.23, 2.51, 6.09], [2.87, 4.85, 6.1], [4.24, 7.19, 6.1], [2.89, 9.55, 6.09], [6.96, 2.51, 6.07], [5.59, 4.84, 6.09], [-3.92, 7.2, 6.1], [0.17, 0.15, 6.1], [-1.2, 2.52, 6.1], [-2.55, 4.87, 6.1], [0.22, 6.47, 8.36], [-1.11, 8.83, 8.34], [2.87, 1.74, 8.32], [1.48, 4.1, 8.35], [2.89, 6.36, 8.34], [1.6, 8.76, 8.3], [5.61, 1.73, 8.28], [4.21, 4.04, 8.32], [5.61, 6.38, 8.31], [4.27, 8.74, 8.32], [8.32, 1.69, 8.26], [6.98, 4.03, 8.25], [-2.5, 6.47, 8.33], [-3.89, 8.79, 8.3], [0.11, 1.75, 8.32], [-1.18, 4.14, 8.32], [-0.98, 5.91, 10.53], [-2.48, 8.12, 10.46], [4.26, 1.16, 10.49], [2.66, 3.38, 10.51], [4.39, 5.43, 10.52], [3.01, 7.76, 10.47], [5.85, -1.02, 10.55], [6.97, 1.85, 10.56], [5.7, 7.93, 10.45], [9.54, 0.86, 10.47], [7.14, 5.58, 10.55], [1.45, 0.97, 10.45], [-0.1, 3.3, 10.52], [5.83, 7.75, 12.42], [-2.94, 5.42, 12.36], [-2.19, 8.35, 12.41], [-0.88, 3.31, 12.33], [-0.08, 6.16, 12.3], [0.78, 9.1, 12.36], [1.28, 1.1, 12.42], [2.12, 4.04, 12.3], [2.89, 7.03, 12.32], [9.2, 0.45, 12.39], [4.2, 1.88, 12.34], [4.97, 4.75, 12.31], [7.09, 2.56, 12.4], [4.15, 8.18, 13.52], [6.24, 5.98, 13.46], [-3.77, 8.88, 13.57], [8.35, 3.79, 13.53], [-1.7, 6.67, 13.5], [-0.86, 9.6, 13.5], [-0.42, 1.66, 13.5], [0.43, 4.51, 13.45], [1.2, 7.41, 13.46], [7.51, 0.91, 13.51], [2.52, 2.37, 13.49], [3.33, 5.3, 13.45], [5.43, 3.1, 13.5], [5.84, 7.69, 15.0], [-2.93, 5.5, 14.98], [-2.09, 8.41, 15.0], [-0.82, 3.33, 14.98], [0.0, 6.23, 14.96], [0.82, 9.14, 14.98], [1.26, 1.18, 15.01], [2.1, 4.08, 14.96], [2.91, 6.97, 14.97], [9.19, 0.45, 15.0], [4.18, 1.9, 14.98], [5.02, 4.81, 14.96], [7.1, 2.6, 15.0], [4.18, 8.18, 16.39], [6.28, 6.01, 16.36], [-3.76, 8.91, 16.39], [8.37, 3.82, 16.37], [-1.66, 6.72, 16.37], [-0.83, 9.63, 16.38], [-0.41, 1.66, 16.4], [0.42, 4.55, 16.36], [1.26, 7.46, 16.38], [7.53, 0.93, 16.4], [2.51, 2.39, 16.38], [3.34, 5.29, 16.36], [5.44, 3.11, 16.36], [5.87, 7.71, 17.76], [-2.91, 5.52, 17.74], [-2.06, 8.43, 17.77], [-0.82, 3.34, 17.77], [0.02, 6.25, 17.78], [0.85, 9.15, 17.81], [1.28, 1.19, 17.78], [2.09, 4.1, 17.76], [2.92, 6.99, 17.78], [9.22, 0.45, 17.81], [4.19, 1.92, 17.77], [5.02, 4.82, 17.74], [7.12, 2.61, 17.77], [7.1, 3.68, 10.12]], "top_of_the_easiest_route_A": [[-0.43, 0.52, 22.31], [-1.57, 2.99, 22.34], [-3.02, 5.28, 22.33], [-4.5, 7.58, 22.34], [2.23, 0.54, 22.32], [1.05, 2.86, 22.46], [-0.28, 5.34, 22.25], [-1.76, 7.7, 22.26], [5.24, 0.46, 22.2], [3.84, 2.7, 22.31], [2.41, 5.04, 22.28], [1.03, 7.58, 22.39], [7.89, 0.48, 22.34], [6.6, 2.84, 22.31], [5.12, 5.13, 22.32], [3.67, 7.46, 22.26], [4.24, 8.22, 19.28], [6.31, 6.03, 19.2], [-3.7, 8.93, 19.24], [8.37, 3.82, 19.23], [-1.63, 6.71, 19.24], [-0.82, 9.67, 19.27], [-0.36, 1.66, 19.29], [0.43, 4.55, 19.25], [1.27, 7.48, 19.29], [7.55, 0.94, 19.28], [2.52, 2.43, 19.24], [3.36, 5.34, 19.24], [5.44, 3.14, 19.21], [6.0, 7.68, 20.37], [-2.93, 5.48, 20.34], [-2.02, 8.35, 20.38], [-0.93, 3.29, 20.42], [-0.01, 6.17, 20.42], [0.79, 9.21, 20.48], [1.41, 1.15, 20.45], [2.12, 4.19, 20.41], [3.01, 7.04, 20.4], [9.27, 0.47, 20.51], [4.17, 2.06, 20.4], [5.05, 4.89, 20.34], [7.04, 2.67, 20.37], [-4.0, 8.74, 1.68], [0.12, 1.7, 1.71], [-1.23, 4.09, 1.67], [-2.61, 6.42, 1.66], [-1.25, 8.76, 1.64], [2.86, 1.66, 1.7], [1.48, 4.06, 1.69], [0.1, 6.42, 1.67], [1.5, 8.75, 1.67], [5.6, 1.66, 1.65], [4.22, 3.99, 1.66], [2.84, 6.35, 1.66], [4.2, 8.73, 1.68], [8.32, 1.71, 1.67], [6.94, 4.04, 1.64], [5.54, 6.37, 1.66], [-2.59, 7.97, 3.88], [1.48, 0.9, 3.9], [0.12, 3.28, 3.89], [-1.25, 5.64, 3.9], [0.14, 7.97, 3.89], [4.22, 0.89, 3.86], [2.85, 3.24, 3.86], [1.49, 5.6, 3.89], [2.86, 7.96, 3.87], [6.93, 0.9, 3.87], [5.57, 3.25, 3.86], [4.2, 5.59, 3.88], [5.55, 7.95, 3.89], [9.63, 0.91, 3.89], [8.28, 3.28, 3.86], [6.91, 5.61, 3.87], [-1.23, 7.21, 6.12], [2.85, 0.14, 6.1], [1.47, 2.49, 6.09], [0.11, 4.84, 6.11], [1.49, 7.17, 6.09], [5.59, 0.11, 6.07], [4.18, 2.48, 6.08], [2.83, 4.82, 6.1], [4.22, 7.16, 6.09], [2.86, 9.52, 6.1], [6.94, 2.48, 6.08], [5.56, 4.81, 6.1], [-3.94, 7.19, 6.1], [0.13, 0.13, 6.08], [-1.25, 2.49, 6.1], [-2.6, 4.84, 6.11], [0.15, 6.4, 8.33], [-1.15, 8.78, 8.34], [2.81, 1.73, 8.32], [1.41, 4.06, 8.31], [2.85, 6.32, 8.34], [1.58, 8.63, 8.31], [5.56, 1.71, 8.17], [4.17, 4.01, 8.32], [5.59, 6.33, 8.31], [4.25, 8.7, 8.28], [8.24, 1.66, 8.33], [6.89, 4.01, 8.33], [-2.54, 6.46, 8.34], [-3.92, 8.77, 8.29], [0.07, 1.7, 8.3], [-1.3, 4.09, 8.35], [-1.0, 5.91, 10.53], [-2.55, 8.09, 10.46], [3.83, 1.2, 10.77], [2.59, 3.45, 10.48], [4.42, 5.39, 10.51], [3.03, 7.71, 10.47], [7.08, 0.54, 10.65], [7.99, 3.09, 10.54], [5.66, 7.91, 10.44], [9.62, 0.81, 10.46], [7.13, 5.62, 10.52], [1.34, 0.97, 10.44], [-0.13, 3.28, 10.49], [5.85, 7.78, 12.42], [-2.94, 5.53, 12.34], [-2.13, 8.39, 12.38], [-0.73, 3.3, 12.38], [0.0, 6.25, 12.25], [0.87, 9.17, 12.33], [1.28, 1.16, 12.43], [2.15, 4.04, 12.33], [2.9, 7.07, 12.33], [9.28, 0.5, 12.41], [4.28, 1.95, 12.44], [5.02, 4.8, 12.31], [7.14, 2.69, 12.3], [4.18, 8.2, 13.54], [6.27, 6.02, 13.48], [-3.73, 8.91, 13.55], [8.41, 3.84, 13.49], [-1.64, 6.71, 13.47], [-0.81, 9.62, 13.5], [-0.39, 1.68, 13.56], [0.46, 4.59, 13.45], [1.24, 7.47, 13.46], [7.54, 0.96, 13.5], [2.56, 2.39, 13.54], [3.36, 5.32, 13.45], [5.49, 3.15, 13.51], [5.87, 7.71, 15.0], [-2.9, 5.52, 14.96], [-2.06, 8.42, 14.99], [-0.81, 3.36, 14.99], [0.02, 6.25, 14.96], [0.85, 9.16, 14.98], [1.29, 1.19, 15.02], [2.12, 4.1, 14.96], [2.94, 6.99, 14.98], [9.21, 0.47, 15.01], [4.21, 1.92, 15.01], [5.04, 4.83, 14.96], [7.14, 2.63, 14.97], [4.2, 8.2, 16.39], [6.3, 6.02, 16.36], [-3.73, 8.92, 16.39], [8.39, 3.84, 16.37], [-1.64, 6.74, 16.36], [-0.81, 9.64, 16.39], [-0.39, 1.67, 16.41], [0.44, 4.57, 16.36], [1.27, 7.47, 16.38], [7.55, 0.94, 16.39], [2.54, 2.4, 16.39], [3.36, 5.3, 16.36], [5.46, 3.12, 16.36], [5.88, 7.72, 17.76], [-2.9, 5.53, 17.74], [-2.05, 8.44, 17.77], [-0.81, 3.36, 17.77], [0.03, 6.26, 17.78], [0.86, 9.16, 17.81], [1.29, 1.2, 17.79], [2.1, 4.11, 17.76], [2.94, 7.0, 17.78], [9.23, 0.46, 17.82], [4.2, 1.92, 17.77], [5.03, 4.83, 17.74], [7.13, 2.62, 17.76], [5.38, 0.81, 9.86]]}, "notes_on_the_results": {"doubts": ["For N as an interstitial, at the interface: its lowest form also has Ir of the clean cell over 0.7 Å from any site, as when the guest pushes an atom aside or takes its place, or the other material flexes. Its routes don't pass that form, so its barriers assume equilibrium between the forms, and leaving it may take more."]}, "run_times": ["search for forms and paths on the learned potential PET-MAD, 18 runs (108 to 185 atoms): 2 to 1,140 s each on 8 vCPUs (AMD EPYC, Intel Xeon).", "search for forms and paths on the learned potential PET-MAD (185 atoms): 8,115 s on 16 vCPUs (Intel Xeon).", "force constants on the learned potential PET-MAD, from which DFT's optimiser starts, 13 runs (184 to 185 atoms): 58 to 234 s each on 8 vCPUs (AMD EPYC, Intel Xeon).", "r²SCAN relaxations of forms, paths and saddles in the DFT code, 18 runs (184 to 185 atoms): 15 to 154 s each on one H100.", "r²SCAN single point, with a search for lower electronic states, in the DFT code, 17 runs (108 to 185 atoms): 39 to 90 s each on one H100.", "PBEsol stresses of the perfect crystal, for its lattice, in the DFT code (1 atoms): 5 s on 16 vCPUs (AMD EPYC).", "PBEsol single point, with a search for lower electronic states, in the DFT code, 7 runs (108 to 185 atoms): 26 to 41 s each on one H100.", "RPBE stresses of the perfect crystal, for its lattice, in the DFT code (1 atoms): 5 s on 16 vCPUs (AMD EPYC).", "RPBE single point, with a search for lower electronic states, in the DFT code, 7 runs (108 to 185 atoms): 23 to 48 s each on one H100.", "r²SCAN single point, with a search for lower electronic states, in the DFT code, 2 runs (108 to 184 atoms): 49 to 62 s each on one H200.", "PBEsol single point, with a search for lower electronic states, in the DFT code, 2 runs (108 to 184 atoms): 20 to 35 s each on one H200.", "RPBE single point, with a search for lower electronic states, in the DFT code, 2 runs (108 to 184 atoms): 27 to 34 s each on one H200.", "r²SCAN relaxations of forms, paths and saddles in the DFT code, 4 runs (108 to 109 atoms): 293 to 2,140 s each on 8 vCPUs (AMD EPYC, Intel Xeon)."]}